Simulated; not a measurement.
{"property": "energy of slip along a plane", "host": "GaP", "host_structure": "zinc-blende", "slip": "slip by 1/6[1 1 -2] on (1 1 1), in the glide set", "condition": "+2% of biaxial strain", "series": ["The slip by 1/6[1 1 -2] on (1 1 1), in the glide set in zinc-blende GaP, by biaxial strain"], "definition": "It's the generalised stacking-fault energy: the excess over the perfect crystal, for each unit of area, as the crystal above a plane slips on that below. Its highest value is the unstable fault energy, and isn't a dislocation's Peierls barrier. On the straight path the atoms and the cell relax only along the normal. No atom relaxes along the vector, and the plane keeps its smallest cell, so a lower route may exist. The strain lies in the fault's plane, and the crystal is free along the normal.", "method": "r²SCAN, with plane waves and PAW, in a leaning periodic cell of 14 atoms with no vacuum, and one slip plane in its 22 Å. The learned potential PET-MAD mapped 99 shifts, up to 0.8 Å to either side of the straight path, in the unstrained neutral crystal. It found no route over 4% lower, and r²SCAN's top fell by under 2% when it was shaken and freed sideways. The plane waves faded out smoothly about a cutoff of 360 eV, with Gaussian smearing of 0.05 eV, and energies are taken to zero width. It was relaxed on 7×7×1 (generalised) k-points, and its energy is on 12×12×1 (generalised). The DFT code's search for lower electronic states ran on each final structure, and included magnetic ones. HSE06, PBEsol and LDA repeated the highest points and the end as single points on r²SCAN's structures, at 300, 300 and 300 eV. The structures were scaled by 0.998 for PBEsol and 0.989 for LDA, which brings the pure host to that functional's own volume. HSE06 took the coarser mesh, and its energies add r²SCAN's change from that to the finer one. There is no spin–orbit coupling, and no vibration or temperature. Neighbours are listed out to 2.88 Å, or to 1.22 times the nearest one's distance if that is more.", "known_errors": "The energy of slip hasn't been checked against measurements. Cells half as long again moved six curves' tops by 0.3% on average. A search on a wider grid, with about four times the points, found no lower unbroken path for any of 20 curves drawn at random. The effect of strain or of carriers hasn't been checked against measurements.", "geometry_r2SCAN": {"vector_in_the_printed_cells_ang": [1.966, 1.135, 0.0], "its_length_ang": 2.27, "gap_between_the_atomic_planes_ang": 0.759}, "straight_path": {"highest_energy_mJ_per_m2": {"r2SCAN": 1317, "HSE06": 1328, "PBEsol": 1304, "LDA": 1367}, "agreement": "The methods agree on the sign. They span 63, or 5% of their mean size.", "its_share_of_the_vector": 0.5, "steepest_slope_r2SCAN_GPa": 19.01, "curve_r2SCAN": {"share_of_the_vector": [0.1, 0.2, 0.3, 0.4, 0.5, 0.6, 0.7, 0.8, 0.9, 1.0], "energy_mJ_per_m2": [209, 623, 999, 1236, 1317, 1248, 1024, 663, 265, 62.5], "restoring_stress_GPa": [15.99, 18.64, 13.82, 6.95, 0.25, -6.42, -13.16, -17.93, -15.44, 0.0], "expansion_along_the_normal_ang": [0.04, 0.11, 0.17, 0.22, 0.24, 0.23, 0.18, 0.13, 0.08, 0.05], "gap_on_the_mesh_eV": [1.49, 0.98, 0.66, 0.52, 0.5, 0.54, 0.66, 0.94, 1.35, 1.62], "shortest_distance_across_the_plane_ang": ["P–Ga 2.31", "P–Ga 2.26", "P–Ga 2.24", "P–Ga 2.24", "P–Ga 2.23", "P–Ga 2.24", "P–Ga 2.25", "P–Ga 2.27", "P–Ga 2.31", "P–Ga 2.40"]}, "at_the_highest_point_r2SCAN": {"on_the_coarser_mesh_mJ_per_m2": 1338, "nearest_inequivalent_atoms": [{"element": "P", "height_ang": -3.62, "neighbours_ang": "1 Ga at 2.357, 3 Ga at 2.394", "bader_charge_e": -0.91}, {"element": "Ga", "height_ang": -2.86, "neighbours_ang": "1 P at 2.334, 3 P at 2.394", "bader_charge_e": 0.94}, {"element": "P", "height_ang": -0.53, "neighbours_ang": "2 Ga at 2.234, 1 Ga at 2.334", "bader_charge_e": -0.95}, {"element": "Ga", "height_ang": 0.53, "neighbours_ang": "2 P at 2.234, 1 P at 2.334", "bader_charge_e": 0.9}, {"element": "P", "height_ang": 2.86, "neighbours_ang": "1 Ga at 2.334, 3 Ga at 2.394", "bader_charge_e": -0.92}, {"element": "Ga", "height_ang": 3.62, "neighbours_ang": "1 P at 2.358, 3 P at 2.394", "bader_charge_e": 0.93}], "cell_ang": [[3.932, 0.0, 0.0], [1.966, 3.405, 0.0], [-0.983, 1.703, 22.097]], "atoms_ang": ["Ga 1.966 1.135 0.244", "P 1.966 1.135 2.601", "Ga 3.932 2.270 3.367", "P 3.932 2.270 5.725", "Ga 1.966 3.405 6.486", "P 1.966 3.405 8.819", "Ga 2.949 1.703 9.879", "P 2.949 1.703 12.213", "Ga 0.983 2.838 12.973", "P 0.983 2.838 15.331", "Ga 2.949 3.973 16.097", "P 2.949 3.973 18.454", "Ga 2.949 1.703 19.219", "P 2.949 1.703 21.576"]}}, "energy_at_the_straight_path's_end_mJ_per_m2": {"r2SCAN": 62.5, "HSE06": 49.1, "PBEsol": 53.6, "LDA": 58.3}, "perfect_crystal_r2SCAN": {"space_group": "F-43m (216)", "unstrained_cell_to_which_the_indices_refer": {"a_ang": 5.452, "b_ang": 5.452, "c_ang": 5.452, "alpha": 90.0, "beta": 90.0, "gamma": 90.0}, "bulk_modulus_at_fixed_shape_and_sites_GPa": 88, "unstrained_gap_eV": 1.85, "stress_xx_yy_zz_GPa_tension_positive": [3.8, 3.8, 0.0], "atoms": [{"element": "Ga", "neighbours_ang": "1 P at 2.364, 3 P at 2.394", "bader_charge_e": 0.92}, {"element": "P", "neighbours_ang": "1 Ga at 2.364, 3 Ga at 2.394", "bader_charge_e": -0.92}]}, "run_times": ["r²SCAN relaxation of the perfect crystal, in the DFT code (2 atoms): 7 s on 8 vCPUs (AMD EPYC).", "a search of paths of slip on the learned potential PET-MAD (8 atoms): 19 s on 16 vCPUs (AMD EPYC).", "r²SCAN single points of the perfect crystal, in the DFT code (14 atoms): 40 s on 8 vCPUs (Intel Xeon).", "r²SCAN relaxations and single points along a slip, in the DFT code, 2 runs (14 atoms): 76 to 426 s each on 16 vCPUs (AMD EPYC, Intel Xeon).", "HSE06 single points on r²SCAN's structures, in the DFT code (14 atoms): 98 s on 16 vCPUs (Intel Xeon).", "PBEsol search for the perfect crystal's volume, in the DFT code (2 atoms): 5 s on 8 vCPUs (AMD EPYC).", "PBEsol single points on r²SCAN's structures, in the DFT code (14 atoms): 27 s on 16 vCPUs (AMD EPYC).", "LDA search for the perfect crystal's volume, in the DFT code (2 atoms): 5 s on 8 vCPUs (AMD EPYC).", "LDA single points on r²SCAN's structures, in the DFT code (14 atoms): 25 s on 16 vCPUs (AMD EPYC)."]}